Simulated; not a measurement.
{"material": "Cmcm ZrTe₅(010) on Immm Sr₂PdO₃(001)", "family": "metals on semiconductors and insulators", "design": {"substrate": "Sr2PdO3", "film": "ZrTe5", "fit": 1}, "method": "One abrupt interface between two stoichiometric slabs in vacuum, at 0 K, with the film strained to the substrate. Indices are on the axes of each space group's standard setting. Each crystal was relaxed beforehand in r²SCAN+rVV10 in VASP. The learned potential PET-MAD ranked its faces and endings, and with D3 chose the arrangement, and but for magnetic metals and some other magnets set the film's thinning and inner displacements and each slab's far face, which DFT holds as they are. r²SCAN+rVV10 in our DFT code (PAW, 480 eV, dipole correction) relaxed up to 6 Å on each side of the interface, and the same atoms of each slab alone, for up to three pairs of endings. The values are those of the pair with the highest work of separation less the cost of its two cuts, which is the potential's less what the bare slabs gain in DFT. Band edges are those of the unstrained bulk crystals in HSE06, plus any spin–orbit shift from r²SCAN in VASP, lined up by the atoms' potentials in each slab's middle, and followed to the interface along any field there.", "check_against_measurements": {"summary": "The barriers were compared with published measurements on 249 pairs, whatever face was measured and with a pair's two barriers related by its measured gap, and were 0.45 eV off for electrons and 0.53 for holes (root mean square), with the largest misses on wide gaps. Their differences between two substrates under one metal beat predicting none, though for electrons only narrowly without the gaps of over 5 eV, but those between two metals on one substrate didn't: they were 0.44 eV off against 0.38, though 70% of those measured at 0.2 eV or more had the right sign. The works were compared with those of 62 pairs, mostly from liquid drops on ceramics or glass and then raised by 28% (the median by which the solid metals' calculated surface energies exceed their liquids' measured surface tensions), and were 0.76 J/m² too high on average, most of all on nitrides, SiC and diamond, and their differences were worse than predicting none (1.04 against 0.54 J/m²). The dipole is unchecked. Where two metals' barriers were calculated to differ by 0.65 eV or more, the measured difference was typically a third of that, so a ranking of metals is the calculation's, and may not hold in real contacts. The 25 electron barriers that were calculated at 0.6 eV or less, with 1.5 eV or more for holes, were 0.5 eV too low on average. About a fifth of the library was added after this comparison: most of its magnets, ordered alloys and semimetals, every crystal of over 24 atoms, and those with Pr, Nd or a noble gas. Eleven electron barriers with those metals, seven of them Cr's, were then 0.77 eV off, or 0.43 without Cr on BN, which was 2.2 eV too low. Three more were stopped unfinished.", "properties": {"electron barrier": {"bar": "missed, with an error in a change of substrate of 0.63 eV, against a bar of 0.40 and 1.31 for predicting no change", "least_change_taken_as_resolved": "0.65 eV"}, "hole barrier": {"bar": "missed, with an error in a change of substrate of 0.80 eV, against a bar of 0.40 and 1.71 for predicting no change", "least_change_taken_as_resolved": "0.8 eV"}}, "failed": {"a barrier's change between two metals on one substrate": "an error of 0.44 eV, against a bar of 0.40 and 0.38 for predicting no change", "work of separation": "an error in a change of 1.04 J/m², against a bar of 0.45 and 0.54 for predicting no change"}}, "known_limit": "Against measurements of liquid metals on crystals with a gap, this method's works of separation did worse than predicting no change. They are those of ideal, clean faces, and can be many times the measured ones, above all on diamond, SiC and nitrides. Our DFT code often warns that a k-mesh, which is shifted off Γ, lacks the crystal's symmetry. For 107 bulk crystals with that warning, the HSE06 gaps were within 0.1 eV of VASP's. Its effect on the slabs is untested.", "warnings": ["Nothing tests how far the two crystals would react in time, or whether this interface could be grown. Other faces, endings or oxygen contents can give very different values."], "caution": "Some of these results are doubtful; see the notes after them.", "substrate": {"formula": "Sr2PdO3", "space_group": "Immm", "lattice_lengths_A": [3.518, 3.992, 12.779], "face": "(001)", "cells_in_the_ending": 1, "outer_planes_before_relaxing": "SrO, PdO at 2.0 Å", "on_the_relaxed_bare_face": "each element's outermost atom lies at a depth of 0.0 Å for O, 0.2 Å for Sr and 2.0 Å for Pd", "hse06_gap_eV": 2.03, "r2scan_rvv10_gap_without_spin_orbit_coupling_eV": 0.57, "spin_orbit_coupling_included": true, "bare_ionisation_energy_eV": 3.9, "bare_electron_affinity_eV": 1.87}, "film": {"formula": "ZrTe5", "space_group": "Cmcm", "lattice_lengths_A": [4.016, 14.85, 13.684], "face": "(010)", "cells_in_the_ending": 1, "outer_planes_before_relaxing": "Te₂, ZrTe at 1.6 Å, Te₂ at 2.1 Å", "on_the_relaxed_bare_face": "each element's outermost atom lies at a depth of 0.0 Å for Te and 1.7 Å for Zr", "note": "The lattice lengths are the unstrained crystal's, and the bare levels the strained film's.", "bare_work_function_eV": 4.57}, "fit": "1 cell of ZrTe₅(010) on 4 of Sr₂PdO₃(001), with [100] along [010], in 56.2 Å² and 120 atoms; the film is strained by +2.8% and −0.6% in the plane and −0.4% along its normal", "values": {"electron_barrier_eV": 1.1, "hole_barrier_eV": 0.93, "work_of_separation_J_per_m2": 0.33, "shortest_distance_across_A": 3.18, "interface_dipole_eV": 1.6}, "standard_errors": {"electron_barrier_eV": 0.2, "hole_barrier_eV": 0.2, "interface_dipole_eV": 0.2}, "definitions": {"electron_barrier_eV": "The substrate's conduction edge less the Fermi level.", "hole_barrier_eV": "The Fermi level less the substrate's valence edge.", "work_of_separation_J_per_m2": "The energy to part the interface into two relaxed slabs, with the film still strained.", "shortest_distance_across_A": "The shortest distance between an atom of the substrate and one of the film.", "interface_dipole_eV": "How far joining raises the film's levels against the substrate's, from where a common vacuum level puts them.", "standard_errors": "Rough allowances for tied endings, a field in a slab, charge in r²SCAN's bands or a semimetal's gap on the k-mesh. They aren't statistical, and leave out the method's own error."}, "search": ["the learned potential PET-MAD, with D3's dispersion, relaxed 32 placings, and has a work of separation of 0.45 J/m² for this one", "Sr₂PdO₃ ends, before relaxing and in one cell of its face, in SrO, PdO at 2.0 Å", "ZrTe₅ ends, before relaxing and in one cell of its face, in Te₂, ZrTe at 1.6 Å, Te₂ at 2.1 Å"], "other_endings": [], "bonding": "shortest distance across 3.18 Å (Te–O, the film's atom first); contacts within 1.17 times their covalent radii and 0.7 Å of both atoms' shortest: Te–Sr 7.1 per nm² at 3.59–3.63 Å", "structure": {"cell_A": [[0.0, 3.992, 0.0], [-14.073, 0.0, 0.0], [0.0, 0.0, 51.84]], "symbols": "O Sr Pd O Sr O O Sr Pd O Sr O O Sr Pd O Sr O O Sr Pd O Sr O O Sr Pd O Sr O O Sr Pd O Sr O O Sr Pd O Sr O O Sr Pd O Sr O O Sr Pd O Sr O O Sr Pd O Sr O O Sr Pd O Sr O O Sr Pd O Sr O O Sr Pd O Sr O O Sr Pd O Sr O O Sr Pd O Sr O O Sr Pd O Sr O Te Te Te Zr Te Te Te Te Zr Te Te Te Te Te Te Zr Te Te Te Te Zr Te Te Te", "substrate_atoms": 96, "positions_from_the_learned_potential_A": [[-8.79, 2.0, 6.74], [-7.04, 3.99, 6.88], [-8.79, 1.99, 8.77], [-8.8, 3.99, 8.69], [-10.56, 3.99, 10.64], [-8.79, 1.99, 10.82], [-10.56, 3.99, 13.1], [-8.8, 2.0, 13.27], [-10.56, 3.99, 15.15], [-10.56, 2.0, 15.15], [-8.8, 2.0, 17.03], [-10.56, 3.99, 17.2], [-8.8, 2.0, 19.49], [-7.04, 0.0, 19.66], [-8.8, 2.0, 21.54], [-8.8, 3.99, 21.54], [-10.56, 3.99, 23.42], [-8.8, 2.0, 23.59], [-10.52, 0.0, 25.88], [-8.78, 2.0, 26.07], [-10.45, 0.0, 27.94], [-10.59, 2.0, 28.01], [-8.78, 2.0, 29.95], [-7.06, 0.0, 29.97], [-5.28, 2.0, 6.74], [-3.52, 3.99, 6.88], [-5.28, 1.99, 8.77], [-5.28, 3.99, 8.69], [-7.04, 3.99, 10.64], [-5.28, 1.99, 10.82], [-7.04, 3.99, 13.1], [-5.28, 2.0, 13.27], [-7.04, 3.99, 15.15], [-7.04, 2.0, 15.15], [-5.28, 2.0, 17.03], [-7.04, 3.99, 17.2], [-5.28, 2.0, 19.49], [-3.52, 0.0, 19.66], [-5.28, 2.0, 21.54], [-5.28, 3.99, 21.54], [-7.04, 3.99, 23.42], [-5.28, 2.0, 23.59], [-7.06, 0.0, 25.89], [-5.27, 1.99, 26.08], [-7.1, 3.99, 27.96], [-6.93, 2.0, 28.03], [-5.28, 2.0, 29.94], [-3.58, 0.01, 29.94], [-1.76, 2.0, 6.74], [-0.0, 3.99, 6.88], [-1.76, 1.99, 8.77], [-1.77, 3.99, 8.69], [-3.52, 3.99, 10.64], [-1.76, 1.99, 10.82], [-3.52, 3.99, 13.1], [-1.76, 2.0, 13.27], [-3.52, 3.99, 15.15], [-3.52, 2.0, 15.15], [-1.76, 2.0, 17.03], [-3.52, 3.99, 17.2], [-1.76, 2.0, 19.49], [-0.0, 0.0, 19.66], [-1.76, 2.0, 21.54], [-1.76, 3.99, 21.54], [-3.52, 3.99, 23.42], [-1.76, 2.0, 23.59], [-3.55, 0.0, 25.87], [-1.75, 2.0, 26.05], [-3.6, 0.0, 27.93], [-3.42, 2.0, 27.97], [-1.74, 2.0, 29.83], [-0.01, 0.01, 29.84], [-12.31, 2.0, 6.74], [-10.56, 3.99, 6.88], [-12.31, 1.99, 8.77], [-12.32, 3.99, 8.69], [-0.0, 3.99, 10.64], [-12.31, 1.99, 10.82], [-14.07, 3.99, 13.1], [-12.31, 2.0, 13.27], [-14.07, 3.99, 15.15], [-14.07, 2.0, 15.15], [-12.31, 2.0, 17.03], [-14.07, 3.99, 17.2], [-12.31, 2.0, 19.49], [-10.56, 0.0, 19.66], [-12.31, 2.0, 21.54], [-12.31, 3.99, 21.54], [-14.07, 3.99, 23.42], [-12.31, 2.0, 23.59], [-0.0, 0.0, 25.82], [-12.29, 2.0, 26.06], [-0.02, 0.0, 27.86], [-14.0, 2.0, 27.98], [-12.3, 1.99, 29.85], [-10.49, 0.0, 29.95], [-8.53, 3.98, 45.1], [-5.78, 3.97, 45.1], [-0.19, 1.97, 43.75], [-7.16, 1.98, 43.39], [-2.75, 3.98, 43.03], [-11.56, 3.97, 43.03], [-4.54, 1.98, 41.86], [-9.77, 1.98, 41.88], [-0.13, 3.97, 41.54], [-7.22, 3.97, 41.19], [-12.82, 1.97, 39.84], [-1.5, 1.97, 39.84], [-8.54, 1.98, 37.75], [-5.79, 1.98, 37.76], [-0.35, 3.97, 36.65], [-7.17, 3.97, 36.03], [-2.78, 2.0, 35.84], [-11.55, 1.98, 35.94], [-4.53, 3.98, 34.55], [-9.82, 3.99, 34.64], [-0.13, 1.98, 34.49], [-7.39, 1.97, 33.76], [-12.78, 3.97, 32.84], [-1.5, 3.98, 32.8]], "relaxed_positions_A": [[-8.79, 2.0, 6.74], [-7.04, 3.99, 6.88], [-8.79, 1.99, 8.77], [-8.8, 3.99, 8.69], [-10.56, 3.99, 10.64], [-8.79, 1.99, 10.82], [-10.56, 3.99, 13.1], [-8.8, 2.0, 13.27], [-10.56, 3.99, 15.15], [-10.56, 2.0, 15.15], [-8.8, 2.0, 17.03], [-10.56, 3.99, 17.2], [-8.8, 2.0, 19.49], [-7.04, 0.0, 19.66], [-8.8, 2.0, 21.54], [-8.8, 3.99, 21.54], [-10.56, 3.99, 23.42], [-8.8, 2.0, 23.59], [-10.57, -0.0, 25.87], [-8.77, 2.0, 26.06], [-10.59, -0.0, 27.93], [-10.42, 2.0, 27.99], [-8.77, 2.0, 29.9], [-7.07, -0.0, 29.97], [-5.28, 2.0, 6.74], [-3.52, 3.99, 6.88], [-5.28, 1.99, 8.77], [-5.28, 3.99, 8.69], [-7.04, 3.99, 10.64], [-5.28, 1.99, 10.82], [-7.04, 3.99, 13.1], [-5.28, 2.0, 13.27], [-7.04, 3.99, 15.15], [-7.04, 2.0, 15.15], [-5.28, 2.0, 17.03], [-7.04, 3.99, 17.2], [-5.28, 2.0, 19.49], [-3.52, 0.0, 19.66], [-5.28, 2.0, 21.54], [-5.28, 3.99, 21.54], [-7.04, 3.99, 23.42], [-5.28, 2.0, 23.59], [-7.06, -0.0, 25.88], [-5.27, 2.0, 26.06], [-7.08, 3.99, 27.95], [-6.92, 2.0, 28.0], [-5.28, 2.0, 29.89], [-3.58, 0.0, 29.94], [-1.76, 2.0, 6.74], [-0.0, 3.99, 6.88], [-1.76, 1.99, 8.77], [-1.77, 3.99, 8.69], [-3.52, 3.99, 10.64], [-1.76, 1.99, 10.82], [-3.52, 3.99, 13.1], [-1.76, 2.0, 13.27], [-3.52, 3.99, 15.15], [-3.52, 2.0, 15.15], [-1.76, 2.0, 17.03], [-3.52, 3.99, 17.2], [-1.76, 2.0, 19.49], [0.0, 0.0, 19.66], [-1.76, 2.0, 21.54], [-1.76, 3.99, 21.54], [-3.52, 3.99, 23.42], [-1.76, 2.0, 23.59], [-3.54, -0.0, 25.86], [-1.75, 2.0, 26.04], [-3.59, -0.0, 27.93], [-3.43, 2.0, 27.96], [-1.76, 2.0, 29.79], [-0.04, -0.0, 29.89], [-12.31, 2.0, 6.74], [-10.56, 3.99, 6.88], [-12.31, 1.99, 8.77], [-12.32, 3.99, 8.69], [-0.0, 3.99, 10.64], [-12.31, 1.99, 10.82], [-14.07, 3.99, 13.1], [-12.31, 2.0, 13.27], [-14.07, 3.99, 15.15], [-14.07, 2.0, 15.15], [-12.31, 2.0, 17.03], [-14.07, 3.99, 17.2], [-12.31, 2.0, 19.49], [-10.56, 0.0, 19.66], [-12.31, 2.0, 21.54], [-12.31, 3.99, 21.54], [-14.07, 3.99, 23.42], [-12.31, 2.0, 23.59], [-0.02, -0.0, 25.84], [-12.29, 2.0, 26.04], [-0.04, -0.0, 27.89], [-13.97, 2.0, 27.95], [-12.28, 2.0, 29.81], [-10.58, -0.0, 29.95], [-8.55, 3.99, 45.2], [-5.8, 3.98, 45.2], [-0.21, 1.98, 43.85], [-7.18, 1.99, 43.49], [-2.77, 3.99, 43.12], [-11.58, 3.98, 43.13], [-4.56, 1.99, 41.96], [-9.79, 1.99, 41.97], [-0.15, 3.98, 41.64], [-7.24, 3.98, 41.28], [-12.84, 1.98, 39.93], [-1.52, 1.98, 39.93], [-8.56, 1.99, 37.84], [-5.81, 1.99, 37.85], [-0.15, 3.98, 36.64], [-7.18, 3.98, 36.13], [-2.77, 2.0, 35.9], [-11.6, 1.97, 35.94], [-4.57, 3.97, 34.64], [-9.81, 3.99, 34.66], [-0.14, 1.99, 34.46], [-7.19, 1.99, 33.89], [-12.81, 3.98, 32.79], [-1.52, 3.98, 32.77]], "largest_force_eV_per_A": 0.066}, "notes_on_the_results": {"warnings": ["The Fermi level has reached r²SCAN's own valence band, whose carriers hold it back, so the barriers are less sure. The edges are read just behind the relaxed atoms.", "ZrTe₅ has few states at its Fermi level, which its faces, strain or doping can therefore move, and it's calculated without spin–orbit coupling. On this k-mesh its slab shows a gap of 0.18 eV, within which that level is unsure, and the standard errors allow half of it."]}, "run_times": ["structure search with the learned potential PET-MAD and D3 (120 atoms): 215 s on 16 vCPUs (AMD EPYC).", "r²SCAN+rVV10 potentials and edges of a bulk crystal in our DFT code (6 atoms): 5 s on 16 vCPUs (AMD EPYC).", "HSE06 band edges of a bulk crystal in our DFT code (6 atoms): 12 s on 16 vCPUs (AMD EPYC).", "r²SCAN+rVV10 relaxation of a slab in our DFT code, 3 runs (24 to 120 atoms): 65 to 1,052 s each on 16 vCPUs (Intel Xeon).", "r²SCAN+rVV10 single point of a slab in our DFT code, 2 runs (96 to 120 atoms): 401 to 788 s each on 60 vCPUs (AMD EPYC, Intel Xeon).", "r²SCAN+rVV10 single point of a slab in our DFT code (24 atoms): 167 s on 16 vCPUs (Intel Xeon)."]}